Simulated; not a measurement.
{"formula": "AgGaSnTe4", "space_group": "I-4", "property": "Seebeck coefficient against doping and temperature", "of": {"carriers": "holes"}, "method": {"name": "Boltzmann equation at a constant relaxation time, on r²SCAN's bands with spin–orbit coupling and without rVV10", "program": "The DFT code and BoltzTraP2 26.3.1", "known_error": "In our tests on 18 doped crystals with gaps under 1 eV in r²SCAN, it missed 76 measured coefficients by 24 μV/K in the median, and nine in ten by under 100."}, "notes": ["BoltzTraP2 interpolated the bands from 143 k-points that symmetry leaves distinct, and misses further points near the edges by about 1 meV.", "Each mass is that of one parabolic band with as many holes and the same conductivity or Seebeck coefficient. Those are of the holes alone, and count the undoped crystal's own among them.", "The values without an axis are for grains of all orientations side by side.", "While one sign of carrier conducts, the coefficient depends on how the relaxation time changes with energy, and not on its length. The second set of values has scattering in proportion to the density of states, which in doped crystals missed measurements by more, nearly always falling short, and sometimes had the wrong sign.", "Doping only moves the Fermi level in the static crystal's bands, which is crude at 10²¹ per cm³. Phonon drag and polarons are left out, and whether the crystal can be so doped or so heated isn't calculated.", "The remaining notes are on the crystal's structure and ground state.", "r²SCAN+rVV10 puts Cu's and Ag's filled d levels too high, so such a compound's gap is typically 0.6 to 1.1 eV too narrow, and can close.", "With spin–orbit coupling a gap in r²SCAN+rVV10 is usually too narrow, so it needn't be nearer the real one than the gap without."], "caution": "Some of these results are doubtful; see the notes after them.", "structure": {"cell": {"a": 6.221, "c": 11.883}, "sites": [["Ag", "2a", 0, 0, 0], ["Ga", "2c", 0, 0.5, 0.25], ["Sn", "2b", 0, 0, 0.5], ["Te", "8g", 0.2374, 0.2626, 0.6422]], "relaxed_in": "r²SCAN+rVV10", "starting_structure": "a guess, made by putting other elements into another crystal's structure, and relaxing or resizing it with learned potentials"}, "values": {"net_doping_per_cm3": [1e+18, 1e+19, 1e+20, 1e+21], "seebeck_coefficient_microvolt_per_K": {"300 K": [324, 162, 92, 44], "600 K": [489, 310, 175, 82], "900 K": [184, 395, 242, 111]}, "seebeck_coefficient_with_scattering_by_density_of_states_microvolt_per_K": {"300 K": [232, 64, 11, 10], "600 K": [354, 169, 44, 17], "900 K": [133, 240, 94, 26]}, "seebeck_coefficient_by_axis_microvolt_per_K": {"a": {"300 K": [316, 154, 88, 43], "600 K": [481, 301, 170, 79], "900 K": [224, 389, 236, 106]}, "c": {"300 K": [354, 192, 101, 46], "600 K": [516, 338, 188, 88], "900 K": [100, 408, 256, 122]}}, "conductivity_over_relaxation_time_1e18_per_ohm_m_s": {"300 K": [0.087, 0.71, 4.3, 32], "600 K": [0.054, 0.51, 4.0, 31], "900 K": [0.11, 0.41, 3.6, 28]}, "conductivity_over_relaxation_time_by_axis_1e18_per_ohm_m_s": {"a": {"300 K": [0.11, 0.84, 4.6, 33], "600 K": [0.061, 0.57, 4.3, 31], "900 K": [0.11, 0.44, 3.8, 28]}, "c": {"300 K": [0.05, 0.46, 3.7, 30], "600 K": [0.04, 0.39, 3.5, 29], "900 K": [0.1, 0.35, 3.2, 27]}}, "undoped_seebeck_coefficient_microvolt_per_K": {"300 K": 178, "600 K": -1, "900 K": -10}, "undoped_seebeck_coefficient_with_scattering_by_density_of_states_microvolt_per_K": {"300 K": 536, "600 K": 96, "900 K": -3}, "undoped_seebeck_coefficient_by_axis_microvolt_per_K": {"a": {"300 K": 379, "600 K": 93, "900 K": 39}, "c": {"300 K": -311, "600 K": -183, "900 K": -103}}, "undoped_conductivity_over_relaxation_time_1e18_per_ohm_m_s": {"300 K": 7.8e-06, "600 K": 0.0071, "900 K": 0.1}, "undoped_conductivity_over_relaxation_time_by_axis_1e18_per_ohm_m_s": {"a": {"300 K": 8.3e-06, "600 K": 0.007, "900 K": 0.098}, "c": {"300 K": 6.9e-06, "600 K": 0.0072, "900 K": 0.1}}, "undoped_carriers_of_each_sign_per_cm3": {"300 K": 51000000000000.0, "600 K": 6.5e+16, "900 K": 1.2e+18}, "fermi_level_below_the_valence_band_top_eV": {"300 K": [-0.03, 0.04, 0.16, 0.39], "600 K": [-0.15, -0.02, 0.13, 0.37], "900 K": [-0.26, -0.13, 0.07, 0.34]}, "conductivity_mass_in_electron_masses": {"300 K": [0.32, 0.4, 0.66, 0.88], "600 K": [0.53, 0.56, 0.7, 0.92], "900 K": [0.69, 0.7, 0.78, 1.0]}, "seebeck_mass_in_electron_masses": {"300 K": [0.27, 0.32, 0.7, 1.5], "600 K": [0.51, 0.55, 0.83, 1.4], "900 K": [0.8, 0.83, 0.99, 1.4]}, "highest_power_factor_over_relaxation_time_1e10_W_per_m_K2_s": {"300 K": 6.2, "600 K": 21, "900 K": 35}, "doping_at_that_power_factor_per_cm3": {"300 K": 9e+20, "600 K": 8e+20, "900 K": 7e+20}, "seebeck_coefficient_at_that_power_factor_microvolt_per_K": {"300 K": 46, "600 K": 91, "900 K": 128}, "with_a_coefficient_of_at_least_100_microvolt_per_K": {"highest_power_factor_over_relaxation_time_1e10_W_per_m_K2_s": {"300 K": 3.1, "600 K": 20}, "doping_at_that_power_factor_per_cm3": {"300 K": 7e+19, "600 K": 6e+20}, "seebeck_coefficient_at_that_power_factor_microvolt_per_K": {"300 K": 100, "600 K": 102}}, "gap_of_these_bands_eV": 0.59}, "ground_state": {"method": "r²SCAN+rVV10", "program": "dft", "energy_above_hull_meV_per_atom": 11, "magnetic_order": "none"}, "notes_on_the_results": {"notes": ["The undoped crystal's own electrons and holes change the coefficient by 10 μV/K or more up to 10¹⁹ per cm³ at 900 K, and the second set's often at heavier doping and lower temperature too. Those values hang on the gap, and on giving electrons and holes the same relaxation time. r²SCAN usually makes a gap too narrow. HSE06 gives these bands a gap of 0.96 eV.", "The bands have a gap of 0.59 eV, against a gap of 0.82 eV without spin–orbit coupling.", "Within 0.3 eV of their top, the valence bands have maxima at Γ (one valley) and at Γ (one valley, 0.21 eV lower).", "The undoped values hang on the gap, and the coefficient above all on the assumption that electrons and holes have the same relaxation time. At 600 K the two sets disagree even in its sign, so the bands alone don't settle it. At 300 and 600 K they hold only for a perfect crystal, since a real one's defects can outnumber so few carriers. At 300 K the coefficient can be tens of μV/K off, since the sums count no state over 18 kT from the Fermi level.", "The highest power factor is sought among the dopings of 10¹⁷ to 10²¹ per cm³ that give the coefficient the carriers' own sign, and leave the Fermi level within 0.5 eV of the gap. At 300 and 600 K its coefficient is under 100 μV/K in size, so the carriers' own conduction of heat would leave a poor thermoelectric."]}, "run_times": {"this_property": ["r²SCAN single point, 2 runs (7 atoms): 8 s (36 k-points) and 17 s (200 k-points) on 4 vCPUs (AMD EPYC).", "r²SCAN single point with band energies, 2 runs (7 atoms, 5×5×5 k-mesh): 10 s (bands at 6 k-points) and 30 s (bands at 87 k-points) on 4 vCPUs (AMD EPYC).", "r²SCAN+SOC single point with band energies, 3 runs (7 atoms, 75 k-points): from 31 s (bands at 34 k-points) to 54 s (bands at 106 k-points) on 16 vCPUs (Intel Xeon), summing to 1.9 min.", "r²SCAN+SOC single point with band energies (7 atoms, 75 k-points, bands at 3 k-points): 30 s on 4 vCPUs (Intel Xeon).", "BoltzTraP2, band interpolation and Boltzmann transport (7 atoms, 10 bands, 143 irreducible k-points): 10 s on 4 vCPUs (Intel Xeon).", "BoltzTraP2, band interpolation and search for valleys (7 atoms, 10 bands, 143 irreducible k-points): 9 s on 4 vCPUs (Intel Xeon).", "Together these used 39 vCPU-minutes."]}}